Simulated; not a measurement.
{"material": "Pa-3 PtP₂(110) on F-43m BP(110)", "family": "junctions of semiconductors and insulators", "design": {"substrate": "BP", "film": "PtP2", "fit": 1}, "method": "One abrupt interface between two stoichiometric slabs in vacuum, at 0 K, with the film strained to the substrate. Indices are on the axes of each space group's standard setting. Each crystal was relaxed beforehand in r²SCAN+rVV10 in VASP. The learned potential PET-MAD ranked its faces and endings, and with D3 chose the arrangement, and but for magnetic metals and some other magnets set the film's thinning and inner displacements and each slab's far face, which DFT holds as they are. r²SCAN+rVV10 in our DFT code (PAW, 480 eV, dipole correction) relaxed up to 6 Å on each side of the interface, and the same atoms of each slab alone, for up to three pairs of endings. The values are those of the pair with the highest work of separation less the cost of its two cuts, which is the potential's less what the bare slabs gain in DFT. Band edges are those of the unstrained bulk crystals in HSE06, plus any spin–orbit shift from r²SCAN in VASP, lined up by the atoms' potentials in each slab's middle, and followed to the interface along any field there.", "check_against_measurements": {"summary": "The valence offsets were compared with published measurements on 103 pairs, whatever face was measured, and the conduction offsets on 40, many of them derived from measured gaps. They were 0.91 and 0.93 eV off (root mean square). Half of the valence offsets were within 0.38 eV, but 19 missed by over 1 eV, and the worst by 3.9 eV. Sorted afterwards, those with a face that is said to be made neutral by a partly filled plane, or with a warning of a field, did no better than predicting no change, and those with a gap of over 6 eV were about 1.2 eV off. The work and the dipole are unchecked. About a fifth of the library was added after this comparison: most of its magnets, ordered alloys and semimetals, every crystal of over 24 atoms, and those with Pr, Nd or a noble gas.", "properties": {"valence offset": {"bar": "missed, with a mean error in a change of 0.92 eV, against a bar of 0.35 and 1.76 for predicting no change", "least_change_taken_as_resolved": "0.95 eV"}, "conduction offset": {"bar": "missed, with a mean error in a change of 0.70 eV, against a bar of 0.35 and 1.42 for predicting no change", "least_change_taken_as_resolved": "0.95 eV"}}}, "known_limit": "Our DFT code often warns that a k-mesh, which is shifted off Γ, lacks the crystal's symmetry. For 107 bulk crystals with that warning, the HSE06 gaps were within 0.1 eV of VASP's. Its effect on the slabs is untested.", "warnings": ["Nothing tests how far the two crystals would react in time, or whether this interface could be grown. Other faces, endings or oxygen contents can give very different values."], "caution": "Some of these results are doubtful; see the notes after them.", "substrate": {"formula": "BP", "space_group": "F-43m", "lattice_lengths_A": [4.527, 4.527, 4.527], "face": "(110)", "cells_in_the_ending": 1, "outer_planes_before_relaxing": "BP, BP at 1.6 Å", "on_the_relaxed_bare_face": "each element's outermost atom lies at a depth of 0.0 Å for P and 0.5 Å for B", "hse06_gap_eV": 1.95, "r2scan_rvv10_gap_without_spin_orbit_coupling_eV": 1.38, "spin_orbit_coupling_included": false, "bare_ionisation_energy_eV": 6.09, "bare_electron_affinity_eV": 4.14}, "film": {"formula": "PtP2", "space_group": "Pa-3", "lattice_lengths_A": [5.713, 5.713, 5.713], "face": "(110)", "cells_in_the_ending": 1, "outer_planes_before_relaxing": "P, Pt₂P₂ at 0.9 Å, P₂ at 1.9 Å, Pt₂P₂ at 2.9 Å (the cut goes through a plane of P₂, and leaves it partly filled, with P)", "on_the_relaxed_bare_face": "each element's outermost atom lies at a depth of 0.0 Å for P and 1.1 Å for Pt", "note": "The lattice lengths are the unstrained crystal's, and the bare levels the strained film's.", "hse06_gap_eV": 1.76, "r2scan_rvv10_gap_without_spin_orbit_coupling_eV": 1.41, "spin_orbit_coupling_included": true, "bare_ionisation_energy_eV": 5.83, "bare_electron_affinity_eV": 4.07}, "fit": "1 cell of PtP₂(110) on 3 of BP(110), with [001] along [1-1-2], in 43.5 Å² and 150 atoms; the film is strained by −2.9% and −2.9% in the plane and +2.1% along its normal", "values": {"valence_offset_eV": -0.15, "conduction_offset_eV": -0.35, "work_of_separation_J_per_m2": 2.33, "shortest_distance_across_A": 1.97, "interface_dipole_eV": -0.41, "alignment": "staggered (type II), with the lower conduction edge in PtP₂ and the higher valence edge in BP"}, "standard_errors": {}, "definitions": {"valence_offset_eV": "The film's valence edge less the substrate's.", "conduction_offset_eV": "The film's conduction edge less the substrate's.", "work_of_separation_J_per_m2": "The energy to part the interface into two relaxed slabs, with the film still strained.", "shortest_distance_across_A": "The shortest distance between an atom of the substrate and one of the film.", "interface_dipole_eV": "How far joining raises the film's levels against the substrate's, from where a common vacuum level puts them."}, "search": ["the learned potential PET-MAD, with D3's dispersion, relaxed 32 placings, and has a work of separation of 2.56 J/m² for this one", "BP ends, before relaxing and in one cell of its face, in BP, BP at 1.6 Å", "PtP₂ ends, before relaxing and in one cell of its face, in P, Pt₂P₂ at 0.9 Å, P₂ at 1.9 Å, Pt₂P₂ at 2.9 Å (the cut goes through a plane of P₂, and leaves it partly filled, with P)"], "other_endings": [], "bonding": "shortest distance across 1.97 Å (P–B, the film's atom first); contacts within 1.17 times their covalent radii and 0.7 Å of both atoms' shortest: P–B 4.6 per nm² at 1.97–2.09 Å, P–P 2.3 per nm² at 2.11 Å, Pt–B 2.3 per nm² at 2.18 Å, Pt–P 4.6 per nm² at 2.48–2.61 Å", "structure": {"cell_A": [[3.201, 4.527, 0.0], [-6.402, 4.527, 0.0], [0.0, 0.0, 57.6]], "symbols": "B P B P B P B P B P B P B P B P B P B P B P B P B P B P B P B P B P B P B P B P B P B P B P B P B P B P B P B P B P B P B P B P B P B P B P B P B P B P B P B P B P B P P Pt Pt P P P P Pt Pt P P P P Pt Pt P P P P Pt Pt P P P P Pt Pt P P P P Pt Pt P P P P Pt Pt P P P P Pt Pt P P P P Pt Pt P P P P Pt Pt P P P P Pt Pt P P P", "substrate_atoms": 84, "positions_from_the_learned_potential_A": [[-1.6, 6.56, 7.04], [-3.2, 5.61, 6.57], [-3.2, 4.53, 8.29], [-4.8, 3.43, 8.31], [-1.6, 6.79, 9.92], [-3.2, 5.66, 9.91], [-3.2, 4.53, 11.52], [-1.6, 7.92, 11.52], [-1.6, 6.79, 13.12], [-3.2, 5.66, 13.12], [-3.2, 4.53, 14.72], [-4.8, 3.4, 14.72], [-1.6, 6.79, 16.32], [-3.2, 5.66, 16.32], [-3.2, 4.53, 17.92], [-4.8, 3.4, 17.92], [-1.6, 6.79, 19.52], [-3.2, 5.66, 19.52], [-3.2, 4.53, 21.12], [-4.8, 3.4, 21.12], [-1.6, 6.79, 22.7], [-3.2, 5.66, 22.72], [-3.2, 4.52, 24.32], [-4.81, 3.4, 24.27], [-1.61, 6.8, 25.82], [-3.19, 5.65, 25.93], [-3.19, 4.53, 27.54], [-4.8, 3.44, 27.35], [-4.8, 6.56, 7.04], [0.0, 1.09, 6.57], [0.0, 0.0, 8.29], [1.6, 3.43, 8.31], [-4.8, 6.79, 9.92], [0.0, 1.13, 9.91], [0.0, 0.0, 11.52], [1.6, 3.4, 11.52], [1.6, 2.26, 13.12], [-0.0, 1.13, 13.12], [0.0, 0.0, 14.72], [1.6, 3.4, 14.72], [1.6, 2.26, 16.32], [-0.0, 1.13, 16.32], [0.0, 0.0, 17.92], [1.6, 3.4, 17.92], [1.6, 2.26, 19.52], [-0.0, 1.13, 19.52], [0.0, 0.0, 21.12], [1.6, 3.4, 21.12], [-4.81, 6.78, 22.72], [-0.01, 1.13, 22.73], [3.18, 4.5, 24.33], [1.58, 3.37, 24.32], [-4.83, 6.71, 25.91], [-0.04, 1.08, 25.97], [3.12, 4.41, 27.6], [1.51, 3.32, 27.45], [-1.6, 2.03, 7.04], [0.0, 5.61, 6.57], [0.0, 4.53, 8.29], [-1.6, 3.43, 8.31], [-1.6, 2.26, 9.92], [0.0, 5.66, 9.91], [-0.0, 4.53, 11.52], [-1.6, 3.4, 11.52], [-1.6, 2.26, 13.12], [-0.0, 5.66, 13.12], [-0.0, 4.53, 14.72], [-1.6, 3.4, 14.72], [-1.6, 2.26, 16.32], [-0.0, 5.66, 16.32], [-0.0, 4.53, 17.92], [-1.6, 3.4, 17.92], [-1.6, 2.26, 19.52], [-0.0, 5.66, 19.52], [-0.0, 4.53, 21.12], [-1.6, 3.4, 21.12], [-1.59, 2.27, 22.73], [0.01, 5.67, 22.71], [0.02, 4.55, 24.31], [-1.58, 3.42, 24.33], [-1.56, 2.3, 25.95], [0.02, 5.75, 25.87], [0.08, 4.6, 27.37], [-1.52, 3.48, 27.56], [-1.85, 1.67, 51.03], [-2.99, 5.18, 49.98], [-0.14, 2.98, 49.99], [-2.46, 7.41, 50.26], [-3.46, 2.89, 50.0], [1.28, 4.73, 49.32], [-5.07, 5.87, 49.15], [0.11, 6.32, 47.92], [-3.07, 8.61, 48.17], [-1.15, 3.07, 47.95], [-1.85, 5.08, 48.02], [-4.35, 6.83, 47.27], [-4.38, 3.45, 46.9], [0.12, 2.93, 45.99], [-3.11, 5.22, 46.01], [0.66, 5.2, 45.95], [-0.4, 0.63, 46.03], [-1.84, 6.98, 45.11], [-1.84, 3.58, 44.84], [-3.1, 8.6, 43.94], [0.1, 6.34, 43.94], [-4.32, 5.34, 43.94], [1.32, 2.81, 43.94], [-1.15, 4.57, 43.04], [-1.15, 1.18, 42.77], [-3.1, 5.21, 41.88], [0.1, 2.95, 41.88], [-2.56, 7.5, 41.88], [-3.63, 2.92, 41.88], [1.36, 4.72, 40.98], [-5.05, 5.85, 40.71], [0.1, 6.34, 39.82], [-3.1, 8.6, 39.82], [-1.12, 3.08, 39.82], [-1.88, 5.08, 39.82], [-4.35, 6.84, 38.92], [-4.35, 3.44, 38.65], [0.1, 2.95, 37.75], [-3.1, 5.21, 37.76], [0.64, 5.24, 37.76], [-0.43, 0.66, 37.75], [-1.84, 6.98, 36.86], [-1.84, 3.58, 36.59], [-3.1, 8.6, 35.69], [0.1, 6.34, 35.7], [-4.32, 5.34, 35.7], [1.32, 2.81, 35.69], [-1.15, 4.57, 34.8], [-1.15, 1.18, 34.53], [-3.1, 5.21, 33.65], [0.11, 2.95, 33.64], [-2.58, 7.51, 33.62], [-3.63, 2.93, 33.65], [1.35, 4.71, 32.74], [-5.06, 5.85, 32.48], [0.13, 6.36, 31.64], [-3.12, 8.62, 31.55], [-1.1, 3.09, 31.55], [-1.85, 5.1, 31.65], [-4.34, 6.83, 30.69], [-4.29, 3.52, 30.5], [0.15, 2.9, 29.51], [-3.05, 5.22, 29.61], [0.52, 5.28, 29.29], [-0.43, 0.7, 29.37], [-1.43, 6.63, 28.97]], "relaxed_positions_A": [[-1.6, 6.56, 7.04], [-3.2, 5.61, 6.57], [-3.2, 4.53, 8.29], [-4.8, 3.43, 8.31], [-1.6, 6.79, 9.92], [-3.2, 5.66, 9.91], [-3.2, 4.53, 11.52], [-1.6, 7.92, 11.52], [-1.6, 6.79, 13.12], [-3.2, 5.66, 13.12], [-3.2, 4.53, 14.72], [-4.8, 3.4, 14.72], [-1.6, 6.79, 16.32], [-3.2, 5.66, 16.32], [-3.2, 4.53, 17.92], [-4.8, 3.4, 17.92], [-1.6, 6.79, 19.52], [-3.2, 5.66, 19.52], [-3.2, 4.53, 21.12], [-4.8, 3.4, 21.12], [-1.6, 6.79, 22.7], [-3.2, 5.66, 22.72], [-3.2, 4.52, 24.32], [-4.82, 3.4, 24.27], [-1.63, 6.8, 25.83], [-3.2, 5.64, 25.93], [-3.22, 4.53, 27.55], [-4.81, 3.44, 27.34], [-4.8, 6.56, 7.04], [0.0, 1.09, 6.57], [0.0, 0.0, 8.29], [1.6, 3.43, 8.31], [-4.8, 6.79, 9.92], [0.0, 1.13, 9.91], [0.0, 0.0, 11.52], [1.6, 3.4, 11.52], [1.6, 2.26, 13.12], [0.0, 1.13, 13.12], [0.0, 0.0, 14.72], [1.6, 3.4, 14.72], [1.6, 2.26, 16.32], [0.0, 1.13, 16.32], [0.0, 0.0, 17.92], [1.6, 3.4, 17.92], [1.6, 2.26, 19.52], [0.0, 1.13, 19.52], [0.0, 0.0, 21.12], [1.6, 3.4, 21.12], [-4.81, 6.78, 22.72], [-0.01, 1.13, 22.73], [3.17, 4.51, 24.34], [1.58, 3.37, 24.33], [-4.83, 6.71, 25.92], [-0.04, 1.08, 25.98], [3.12, 4.41, 27.61], [1.5, 3.31, 27.47], [-1.6, 2.03, 7.04], [0.0, 5.61, 6.57], [0.0, 4.53, 8.29], [-1.6, 3.43, 8.31], [-1.6, 2.26, 9.92], [0.0, 5.66, 9.91], [0.0, 4.53, 11.52], [-1.6, 3.4, 11.52], [-1.6, 2.26, 13.12], [0.0, 5.66, 13.12], [0.0, 4.53, 14.72], [-1.6, 3.4, 14.72], [-1.6, 2.26, 16.32], [0.0, 5.66, 16.32], [0.0, 4.53, 17.92], [-1.6, 3.4, 17.92], [-1.6, 2.26, 19.52], [0.0, 5.66, 19.52], [0.0, 4.53, 21.12], [-1.6, 3.4, 21.12], [-1.59, 2.28, 22.73], [0.01, 5.67, 22.71], [0.02, 4.56, 24.32], [-1.58, 3.43, 24.35], [-1.56, 2.31, 25.96], [0.02, 5.76, 25.89], [0.08, 4.62, 27.4], [-1.51, 3.49, 27.61], [-1.82, 1.65, 51.06], [-2.96, 5.15, 50.01], [-0.1, 2.95, 50.02], [-2.42, 7.39, 50.29], [-3.43, 2.86, 50.03], [1.31, 4.71, 49.35], [-5.04, 5.84, 49.17], [0.14, 6.29, 47.95], [-3.04, 8.58, 48.2], [-1.12, 3.04, 47.98], [-1.81, 5.05, 48.05], [-4.32, 6.81, 47.3], [-4.35, 3.43, 46.93], [0.16, 2.9, 46.01], [-3.08, 5.19, 46.04], [0.69, 5.18, 45.98], [-0.37, 0.6, 46.05], [-1.81, 6.95, 45.13], [-1.81, 3.56, 44.86], [-3.07, 8.58, 43.97], [0.13, 6.31, 43.97], [-4.29, 5.31, 43.97], [1.36, 2.79, 43.97], [-1.12, 4.54, 43.07], [-1.12, 1.15, 42.8], [-3.06, 5.18, 41.91], [0.13, 2.92, 41.91], [-2.53, 7.47, 41.91], [-3.6, 2.89, 41.9], [1.39, 4.69, 41.01], [-5.01, 5.82, 40.74], [0.13, 6.31, 39.84], [-3.07, 8.58, 39.85], [-1.08, 3.05, 39.85], [-1.84, 5.05, 39.84], [-4.32, 6.81, 38.95], [-4.32, 3.41, 38.68], [0.14, 2.92, 37.78], [-3.07, 5.18, 37.78], [0.67, 5.21, 37.78], [-0.4, 0.63, 37.78], [-1.81, 6.95, 36.89], [-1.81, 3.56, 36.62], [-3.07, 8.58, 35.72], [0.13, 6.31, 35.72], [-4.29, 5.31, 35.72], [1.36, 2.79, 35.72], [-1.12, 4.54, 34.83], [-1.12, 1.15, 34.56], [-3.07, 5.18, 33.68], [0.14, 2.92, 33.65], [-2.54, 7.48, 33.65], [-3.59, 2.9, 33.67], [1.39, 4.69, 32.75], [-5.02, 5.82, 32.49], [0.16, 6.33, 31.65], [-3.08, 8.59, 31.57], [-1.08, 3.06, 31.56], [-1.84, 5.07, 31.66], [-4.31, 6.81, 30.67], [-4.27, 3.45, 30.5], [0.17, 2.89, 29.52], [-3.06, 5.19, 29.62], [0.56, 5.26, 29.33], [-0.4, 0.66, 29.4], [-1.48, 6.6, 28.95]], "largest_force_eV_per_A": 0.035}, "notes_on_the_results": {"warnings": ["Alone, the slab of PtP₂ has states deep in its gap, as a face that isn't fully reconstructed does. Its bare levels, the dipole and the work may therefore be far from a real surface's, and so may the line-up where the crystals hardly bond."]}, "run_times": ["structure search with the learned potential PET-MAD and D3 (150 atoms): 451 s on 16 vCPUs (AMD EPYC).", "r²SCAN+rVV10 potentials and edges of a bulk crystal in our DFT code, 2 runs (2 to 12 atoms): 4 to 6 s each on 16 vCPUs (AMD EPYC, Intel Xeon).", "HSE06 band edges of a bulk crystal in our DFT code, 2 runs (2 to 12 atoms): 7 s each on 16 vCPUs (AMD EPYC, Intel Xeon).", "r²SCAN+rVV10 relaxation of a slab in our DFT code, 3 runs (66 to 150 atoms): 69 to 422 s each on 16 vCPUs (Intel Xeon).", "r²SCAN+rVV10 single point of a slab in our DFT code, 3 runs (66 to 150 atoms): 42 to 222 s each on 16 vCPUs (Intel Xeon)."]}